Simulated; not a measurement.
{"formula": "KLaZrO4", "space_group": "P-42_1m", "property": "orbital make-up of the electronic states", "method": {"name": "r²SCAN, with Löwdin's projections of the states", "program": "our DFT code", "known_error": "In our tests on 61 crystals, our DFT code and VASP agreed within 0.05 eV on a centre and 1 point on a share nine times in ten, but another choice of orbitals often changes a share by 10 to 60% of itself, and typically moves a centre by 0.1 eV, or by 0.3 for an early metal's d and 0.7 for a metal's p."}, "notes": ["Our DFT code projects the states on free atoms' orbitals, made orthogonal by Löwdin's method, and our own script averages over energy, so counts and shares are approximate.", "A shell's centre is the mean energy of the middle 80% of its filled states, over all its element's atoms, and its marks are the means around their 10% and 90% points. Its count includes its share of the bonds, so a formally empty shell has one too.", "What a shell has below the lowest energy that is counted, as in the 2s bands of N, O and F, is left out, so its count can be short.", "Energies are from the valence-band top, and states are counted down to −12 eV, or −17 for K 3p. A shell may have gaps between its marks, so its centre is a mean and needn't be a level. Weight in a distant band can pull a mark far out, and the centre too.", "The shares of the highest filled and the lowest empty state are means over any states that are degenerate with them. Those within 0.3 eV can differ, since a flatter band nearby can outweigh that state.", "The rest of the states lies in shells that aren't named, such as most elements' outer s, or in no orbital, as between the atoms. Most metals' empty p shells aren't projected on, so their neighbours' counts and shares take in part of that weight.", "The d shell of La is wide enough to take in part of the neighbours' states, so its weight in the filled states can be too high.", "The f shell of La is empty in the free atom, so its count is mixed in from other states, and its weight in the filled states depends much on the projection.", "r²SCAN puts the empty f levels of La too low, so their share of the lowest empty states can be too high.", "The remaining notes are on the crystal's structure and ground state.", "The gap in r²SCAN is typically 20 to 30% too narrow, by our tests."], "structure": {"cell": {"a": 5.732, "c": 13.688}, "sites": [["K", "4e", 0.2388, 0.7388, 0.0858], ["La", "4e", 0.2305, 0.7305, 0.3994], ["Zr", "4e", 0.2443, 0.7443, 0.7522], ["O", "2c", 0, 0.5, 0.264], ["O", "2c", 0, 0.5, 0.6992], ["O", "4d", 0, 0, 0.2858], ["O", "4e", 0.2279, 0.7279, 0.8908], ["O", "4e", 0.3021, 0.8021, 0.5632]], "relaxed_in": "r²SCAN", "starting_structure": "a guess, made by putting other elements into another crystal's structure, and relaxing or resizing it with learned potentials"}, "values": {"filled_shells": {"K 3p": {"electrons_per_atom": 6.0, "centre_eV": -11.71, "lower_mark_eV": -11.9, "upper_mark_eV": -11.6}, "La 5d": {"electrons_per_atom": 1.2, "centre_eV": -1.83, "lower_mark_eV": -3.1, "upper_mark_eV": -0.6}, "La 4f": {"electrons_per_atom": 0.2, "centre_eV": -0.99, "lower_mark_eV": -2.5, "upper_mark_eV": -0.2}, "Zr 4d": {"electrons_per_atom": 1.9, "centre_eV": -2.4, "lower_mark_eV": -3.4, "upper_mark_eV": -0.8}, "O 2p": {"electrons_per_atom": 4.9, "centre_eV": -1.36, "lower_mark_eV": -3.1, "upper_mark_eV": -0.3}}, "shares_within_0.3_eV_of_the_valence_band_top_percent": {"O 2p": 92, "La 5d": 2, "La 4f": 2, "Zr 4d": 1, "the rest": 4}, "shares_within_0.3_eV_of_the_conduction_band_bottom_percent": {"Zr 4d": 76, "La 5d": 12, "La 4f": 8, "O 2p": 2, "the rest": 1}, "shares_of_the_highest_filled_state_percent": {"O 2p": 91, "La 4f": 2, "La 5d": 2, "the rest": 4}, "shares_of_the_lowest_empty_state_percent": {"Zr 4d": 77, "La 5d": 16, "La 4f": 6, "the rest": 1}}, "ground_state": {"method": "r²SCAN", "program": "our DFT code", "energy_above_hull_meV_per_atom": 3, "magnetic_order": "none"}, "notes_on_the_results": {"notes": ["The highest energy at which K 3p holds most of the states is −11.58 eV, and the next band begins 7.95 eV above that."]}, "run_times": {"this_property": ["Our DFT code, r²SCAN single point with density of states (28 atoms, 75 k-points, 400-point k-mesh for the density of states): 2.0 min on 16 vCPUs (Intel Xeon)."]}}